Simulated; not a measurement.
{"title": "C dissolved in Mo₃Si, between its sites and at its vacancies", "series": ["C in silicides, at vacancies", "C in silicides, between the sites", "Light impurities in Mo₃Si, at Mo vacancies", "Light impurities in Mo₃Si, at Si vacancies", "Light impurities in Mo₃Si, between the sites"], "method": "Plane-wave PAW DFT in VASP 6.6.1, in a neutral periodic cell of the ideal crystal, of fixed size, with no spin–orbit coupling. The supercells have no spin, though PBEsol tested the guest's main structures for a moment. The learned potentials PET-MAD-S 1.6 and PET-OMat-S 1.0 proposed structures and shaped the optimiser's steps, and give none of the values. r²SCAN relaxed them with quicker settings: a coarse 2×2×2 k-mesh, a smearing of 0.2 eV, a cutoff of 400 eV, and softer PAW datasets, some with fewer semicore shells. Those also gave the guest's force constants, by central differences with the host held still. Its final energies are single points at 500 eV, with the recommended or harder datasets, on a 4×4×4 mesh in the coarse mesh's density (Harris's energy), extrapolated from a smearing of 0.1 eV to none. For those each structure was given any symmetry that it had within 0.1 Å, and stretched to those datasets' lattice, which was relaxed at 800 eV. r²SCAN+rVV10, PBEsol and RPBE gave single points at those structures on the coarse mesh, stretched to each one's own lattice (for r²SCAN+rVV10 only to first order, by the pressure), and take r²SCAN's correction for the mesh and its force constants. Each relaxed its own gases and elements.", "search": "Each potential relaxed the guest from starts all over the crystal and within 2.8 Å of each vacancy, and shook the lowest forms. Forms with a neighbour of another element in the vacancy, and the guest at that neighbour's site, were also sought. r²SCAN screened the unlike low ones by single points, and relaxed the likeliest. A lower form can be missed, and the guest meets no other defect or guest. Twenty random cases were searched again, harder and from another seed but with the same potentials. They gave no lower interstitial, and one trap that was 0.04 eV lower. ", "definitions": "A solution energy is that of putting one guest atom in the crystal, in the lowest form found, and is positive where that costs energy. It's static unless it has the zero-point energies, of the guest and the gas alone. At a vacancy the guest may take the empty site or lie beside it, and the removed atom joins its own pure element (body-centred cubic Mo; diamond-cubic Si), so those energies are lower in a crystal that is poor in that element, and the sites are not for one equilibrium. A binding energy is that gained when an interstitial guest meets a vacancy that is already there. A solubility is the guests per host atom in equilibrium with 1 bar of each named gas, for an ideal gas and guests that don't meet. Above about −2 it only says how far the guest's activity must fall for the solution to be dilute, and any compound that the guest forms with the host would cap it. Values at a temperature count the guest's own harmonic vibrations and its equivalent places, but not the host's vibrations, expansion, melting or changes of phase, which can be worth a decade or two. A relaxation volume is the defect's swelling of the crystal at a fixed shape: the rise in the cell's pressure times its volume, over the bulk modulus for an even scaling of the perfect crystal. A free crystal's can differ much where the crystal is anisotropic or its atoms shift under pressure, and a small one even in sign. The strain energy is roughly what the even swelling would release, and hasn't been taken off.", "known_errors": "We found no sound measurement for this sort of guest and host, so these values are unchecked. In tests, a still finer mesh moved solution and binding energies by up to 0.07 eV (6%) in eight cases, harder datasets at 600 eV by up to 0.04 eV (1%) in six, and a self-consistent density moved five solution energies by up to 0.03 eV (1%). Seventeen metals' vacancies were within 3% of a second program's. The fine mesh's own correction can be 0.6 eV (20 to 60%), so the other methods, which borrow it, aren't wholly independent. The cell's size wasn't tested. Relaxation volumes come from the coarse mesh, and were up to 12% off for five interstitials, and probably about 20% for copper's vacancy, though one doubtful test gave 50%.", "host": {"name": "Mo₃Si", "structure": "Cr₃Si type (A15)", "space_group": "Pm-3n (223)", "r²SCAN lattice constants, Å": [4.89, 4.89, 4.89], "r²SCAN bulk modulus, under a uniform stretch with no relaxation, GPa": 265, "supercell": "128 sites, about 14 Å or more from their images", "formation energy, eV per atom": {"r²SCAN": -0.33, "r²SCAN+rVV10": -0.34, "PBEsol": -0.37, "RPBE": -0.31}, "r²SCAN mean Bader charges, e": {"Mo": 0.2, "Si": -0.61}}, "forms": {"as an interstitial": {"solution energy, eV": {"from diamond": {"static": {"r²SCAN": 3.6, "r²SCAN+rVV10": 3.64, "PBEsol": 3.58, "RPBE": 3.35}}, "from CH₄, leaving H₂": {"static": {"r²SCAN": 4.95, "r²SCAN+rVV10": 4.86, "PBEsol": 4.87, "RPBE": 4.8}, "with zero-point energies": {"r²SCAN": 4.38, "r²SCAN+rVV10": 4.3, "PBEsol": 4.32, "RPBE": 4.25}}}, "agreement": "r²SCAN, r²SCAN+rVV10, PBEsol and RPBE put the static solution energy from diamond from 3.35 to 3.64 eV, a spread of 8% of r²SCAN's value.", "log₁₀ of the solubility in this form": {"under CH₄ and H₂": {"100 °C": {"r²SCAN": -55.5, "r²SCAN+rVV10": -54.3, "PBEsol": -54.7, "RPBE": -53.7}, "400 °C": {"r²SCAN": -28.1, "r²SCAN+rVV10": -27.5, "PBEsol": -27.6, "RPBE": -27.1}, "800 °C": {"r²SCAN": -15.2, "r²SCAN+rVV10": -14.8, "PBEsol": -14.9, "RPBE": -14.6}}}, "r²SCAN's lowest form": {"form": "The guest lies 1.19 Å from the nearest site, which is one of Si.", "guest's nearest atoms' distances, Å": {"Si": [1.74], "Mo": [1.92]}, "guest's Bader charge, e": -1.88, "guest's Bader volume, Å³": 10.3, "quanta of the guest's vibrations, meV": [32, 49, 127], "relaxation volume, Å³": 9.4, "strain energy of the fixed cell, eV": 0.04, "atoms around the guest (x y z from it, Å)": "Si -1.44 0.00 -0.98; Mo 1.77 0.00 0.73; Mo 1.43 0.00 -1.84; Mo -0.95 -1.22 1.77; Mo -0.95 1.22 1.77; Mo 0.20 2.35 -0.64; Mo 0.20 -2.35 -0.64; Si 1.50 -2.47 1.82; Si 1.50 2.47 1.82; Mo -2.26 -2.48 -0.67; Mo -2.26 2.48 -0.67; Mo 1.51 0.00 3.10"}}, "at the Mo vacancy": {"lone vacancy's formation energy, eV": {"r²SCAN": 2.24, "r²SCAN+rVV10": 2.35, "PBEsol": 2.36, "RPBE": 2.07}, "solution energy, with the making of the vacancy, eV": {"from diamond": {"static": {"r²SCAN": 3.59, "r²SCAN+rVV10": 3.62, "PBEsol": 3.5, "RPBE": 3.31}}, "from CH₄, leaving H₂": {"static": {"r²SCAN": 4.94, "r²SCAN+rVV10": 4.84, "PBEsol": 4.79, "RPBE": 4.76}, "with zero-point energies": {"r²SCAN": 4.34, "r²SCAN+rVV10": 4.24, "PBEsol": 4.2, "RPBE": 4.17}}}, "binding energy, eV": {"static": {"r²SCAN": 2.25, "r²SCAN+rVV10": 2.37, "PBEsol": 2.44, "RPBE": 2.11}, "with zero-point energies": {"r²SCAN": 2.29, "r²SCAN+rVV10": 2.4, "PBEsol": 2.48, "RPBE": 2.15}}, "agreement": "r²SCAN, r²SCAN+rVV10, PBEsol and RPBE put the static binding energy from 2.11 to 2.44 eV, a spread of 15% of r²SCAN's value.", "log₁₀ of the vacancies per host atom that would trap half of the guests": {"100 °C": {"r²SCAN": -31.5, "r²SCAN+rVV10": -33.0, "PBEsol": -34.1, "RPBE": -29.5}, "400 °C": {"r²SCAN": -17.8, "r²SCAN+rVV10": -18.6, "PBEsol": -19.2, "RPBE": -16.7}, "800 °C": {"r²SCAN": -11.5, "r²SCAN+rVV10": -12.0, "PBEsol": -12.4, "RPBE": -10.8}}, "in r²SCAN": {"form": "The guest lies 0.99 Å from the nearest site, which is one of Mo. Site with no atom of its own within 0.7 Å: Mo (1.0 Å from the guest).", "guest's nearest atoms' distances, Å": {"Si": [2.01], "Mo": [2.2, 2.22, 2.3, 2.43, 2.49]}, "guest's Bader charge, e": -1.52, "guest's Bader volume, Å³": 11.4, "quanta of the guest's vibrations, meV": [24, 52, 58], "relaxation volume, Å³": -5.5, "strain energy of the fixed cell, eV": 0.01, "atoms around the guest (x y z from it, Å)": "Si 1.21 -1.57 -0.27; Mo -1.23 -1.52 1.00; Mo 1.99 0.95 -0.25; Mo -2.08 0.95 -0.24; Mo -1.22 -1.49 -1.48; Mo 1.13 -0.26 2.20; Si -1.26 1.01 2.24; Mo 1.19 -0.26 -2.76; Si -1.23 0.98 -2.72; Mo 1.17 2.20 2.24"}}, "at the Si vacancy": {"lone vacancy's formation energy, eV": {"r²SCAN": 3.72, "r²SCAN+rVV10": 3.86, "PBEsol": 3.92, "RPBE": 3.5}, "solution energy, with the making of the vacancy, eV": {"from diamond": {"static": {"r²SCAN": 4.7, "r²SCAN+rVV10": 4.76, "PBEsol": 4.71, "RPBE": 4.42}}, "from CH₄, leaving H₂": {"static": {"r²SCAN": 6.04, "r²SCAN+rVV10": 5.98, "PBEsol": 6.01, "RPBE": 5.87}, "with zero-point energies": {"r²SCAN": 5.42, "r²SCAN+rVV10": 5.36, "PBEsol": 5.4, "RPBE": 5.27}}}, "binding energy, eV": {"static": {"r²SCAN": 2.62, "r²SCAN+rVV10": 2.74, "PBEsol": 2.78, "RPBE": 2.43}, "with zero-point energies": {"r²SCAN": 2.68, "r²SCAN+rVV10": 2.8, "PBEsol": 2.84, "RPBE": 2.49}}, "agreement": "r²SCAN, r²SCAN+rVV10, PBEsol and RPBE put the static binding energy from 2.43 to 2.78 eV, a spread of 13% of r²SCAN's value.", "log₁₀ of the vacancies per host atom that would trap half of the guests": {"100 °C": {"r²SCAN": -37.2, "r²SCAN+rVV10": -38.8, "PBEsol": -39.4, "RPBE": -34.6}, "400 °C": {"r²SCAN": -21.3, "r²SCAN+rVV10": -22.1, "PBEsol": -22.5, "RPBE": -19.8}, "800 °C": {"r²SCAN": -13.9, "r²SCAN+rVV10": -14.4, "PBEsol": -14.6, "RPBE": -13.0}}, "in r²SCAN": {"form": "The guest lies 0.7 Å from the nearest site, which is one of Si. Site with no atom of its own within 0.7 Å: Si (0.7 Å from the guest).", "guest's nearest atoms' distances, Å": {"Mo": [2.13, 2.4, 2.41, 2.41, 2.45, 2.45]}, "guest's Bader charge, e": -1.23, "guest's Bader volume, Å³": 11.6, "quanta of the guest's vibrations, meV": [20, 27, 42], "relaxation volume, Å³": -3.5, "strain energy of the fixed cell, eV": 0.01, "atoms around the guest (x y z from it, Å)": "Mo 1.93 0.90 0.00; Mo 1.80 -1.58 0.00; Mo -0.57 2.00 -1.21; Mo -0.57 2.00 1.21; Mo 0.59 -0.37 2.35; Mo 0.59 -0.37 -2.35; Mo -1.84 -0.38 2.41; Mo -1.84 -0.38 -2.41; Mo -0.62 -2.79 -1.21; Mo -0.62 -2.79 1.21; Mo -3.05 0.83 0.00; Mo -3.05 -1.59 0.00"}}}, "run_times": ["a perfect crystal, relaxed in r²SCAN in VASP, 5 runs (1 to 8 atoms): 68 to 553 s each on 32 vCPUs (AMD EPYC, Intel Xeon).", "a perfect crystal, relaxed in PBEsol in VASP, 4 runs (1 to 8 atoms): 35 to 186 s each on 32 vCPUs (AMD EPYC).", "a perfect crystal, relaxed in RPBE in VASP, 4 runs (1 to 8 atoms): 33 to 226 s each on 32 vCPUs (AMD EPYC, Intel Xeon).", "a perfect crystal, relaxed in r²SCAN+rVV10 in VASP, 4 runs (1 to 8 atoms): 50 to 246 s each on 32 vCPUs (AMD EPYC).", "a reference gas, relaxed in r²SCAN in VASP, with its vibrations, 2 runs (2 to 5 atoms): 197 to 443 s each on 16 vCPUs (AMD EPYC).", "a reference gas, relaxed in PBEsol in VASP, with its vibrations, 2 runs (2 to 5 atoms): 195 to 223 s each on 16 vCPUs (AMD EPYC).", "a reference gas, relaxed in RPBE in VASP, with its vibrations, 2 runs (2 to 5 atoms): 90 to 269 s each on 16 vCPUs (AMD EPYC, Intel Xeon).", "a reference gas, relaxed in r²SCAN+rVV10 in VASP, with its vibrations, 2 runs (2 to 5 atoms): 550 to 2,214 s each on 16 vCPUs (AMD EPYC).", "single points in r²SCAN and r²SCAN+rVV10 in VASP, with Bader charges by critic2, and r²SCAN's levels on the fine mesh, 8 runs (127 to 129 atoms): 4,302 to 14,932 s each on 32 vCPUs (AMD EPYC, Intel Xeon).", "a PBEsol single point in VASP, on the coarse mesh, 8 runs (127 to 129 atoms): 996 to 1,985 s each on 16 vCPUs (AMD EPYC, Intel Xeon).", "a RPBE single point in VASP, on the coarse mesh, 8 runs (127 to 129 atoms): 1,435 to 3,376 s each on 16 vCPUs (AMD EPYC, Intel Xeon).", "a search for forms and paths with the learned potential PET-MAD-S 1.6, which only proposes structures (129 atoms): 1,383 s on 8 vCPUs (AMD EPYC).", "a search for forms and paths with the learned potential PET-OMat-S 1.0, which only proposes structures (129 atoms): 989 s on 8 vCPUs (Intel Xeon).", "the choice of the next runs, with any further paths from the learned potential PET-MAD-S 1.6, 5 runs: 2 to 4 s each on 4 vCPUs (AMD EPYC).", "a r²SCAN single point in VASP, to screen a proposed structure, 25 runs (127 to 129 atoms): 923 to 1,958 s each on 16 vCPUs (AMD EPYC, Intel Xeon).", "a r²SCAN relaxation in VASP, with the guest's force constants, 6 runs (128 to 129 atoms): 4,135 to 7,314 s each on 32 vCPUs (AMD EPYC).", "a r²SCAN search for a saddle in VASP, with the guest's force constants and a descent to its ends, 3 runs (129 atoms): 2,537 to 6,924 s each on 32 vCPUs (AMD EPYC).", "a r²SCAN search for a saddle in VASP, from an elastic band, with the guest's force constants and a descent to its ends, 2 runs (129 atoms): 6,116 to 32,778 s each on 32 vCPUs (AMD EPYC).", "PBEsol single points in VASP, with and without spin, 4 runs (128 to 129 atoms): 2,728 to 4,332 s each on 16 vCPUs (AMD EPYC, Intel Xeon).", "a search for single sites' forms with the learned potential PET-MAD-S 1.6, which only proposes structures, 2 runs (127 atoms): 333 to 623 s each on 4 vCPUs (AMD EPYC).", "a search for single sites' forms with the learned potential PET-OMat-S 1.0, which only proposes structures, 2 runs (127 atoms): 167 to 230 s each on 4 vCPUs (AMD EPYC).", "a r²SCAN relaxation in VASP, 2 runs (127 atoms): 2,171 to 2,423 s each on 32 vCPUs (AMD EPYC).", "a search for the guest's forms at a vacancy with the learned potential PET-MAD-S 1.6, which only proposes structures, 4 runs (128 atoms): 298 to 600 s each on 8 vCPUs (AMD EPYC).", "a search for the guest's forms at a vacancy with the learned potential PET-OMat-S 1.0, which only proposes structures, 2 runs (128 atoms): 156 to 158 s each on 8 vCPUs (AMD EPYC)."]}